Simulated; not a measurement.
{"subject": "a clean grain boundary", "material": "IrAl (CsCl type)", "boundary": "Σ3 (111)[1-10] symmetric tilt boundary", "method": "Plane-wave PAW DFT in our DFT code, at 0 K, without vibrations or spin–orbit coupling. The cell is a periodic bicrystal of 32 atoms, with two equivalent boundaries about 14 Å apart. r²SCAN relaxed its atoms (to 0.01 eV/Å, from a shaken start in place of the program's test for saddles) and its third vector, with the other two held at r²SCAN's bulk lattice. The boundary's energy is the bicrystal's excess over the perfect crystal, on the same k-points in the plane. The work of separation is the energy to part one boundary into two faces in the same repeat, so it has no plastic work and no larger reconstruction. The faces are as the cut leaves them, and may keep part of the boundary. r²SCAN relaxed the faces on a coarser mesh, and their energy is on the bicrystal's. The values in PBEsol and RPBE are single points on r²SCAN's structures, scaled evenly to each method's own bulk volume. The bicrystal's mesh has 200 k-points, a Gaussian smearing of 0.15 eV is extrapolated to none, and the smooth cutoff's middle is 570 eV in r²SCAN, 450 eV in PBEsol and 450 eV in RPBE. The search for lower electronic states was on for these energies.", "search": "Potentials only proposed the structures. 949 trials, many with annealing, varied the grains' slide and the boundary's number of atoms, in repeats of up to 6 coincidence cells, at the crystal's own composition. Most ran on the learned potential NEP89, and the learned potential PET-MAD ranked the best. The first two searches, which were independent, ended on the same energy. r²SCAN relaxed 5 candidates, and this is the lowest that ended soundly, or the simplest within 0.003 J/m² plus 0.7% of it. The cut is the weakest that the potential found among 10 flat and wavy ones.", "lab_check": "Our energies of conducting compounds' boundaries have no lab check, as we found no usable measurement.", "our_tests": "These are of samples from all our crystals. Of 62 boundaries searched again, about three times as long and from other seeds, 4 fell by 3 to 5% in energy and no other by over 1%. In 30, grains 1.7 times as thick changed the energy by 1.3% on average (at most 6.5%), and the excess volume by 0.03 Å (10% of its mean). Relaxing 13 again, with no symmetry and the program's own tolerances and test for saddles, left 12 within 0.5%, while one grain of the other transformed. On six, VASP's r²SCAN was within 3% of our DFT code's in the work of separation, and in the energy within 4%, or 0.003 J/m² for a twin of 0.02.", "doubts": ["Its work of separation is an upper bound, as a larger repeat or a further search may find a weaker cut."], "geometry": {"relation": "The upper grain is the lower one turned by 180° about the boundary's normal.", "disorientation_deg": 60.0, "lower_grain's_directions": {"x": "[1-10]", "y": "[11-2]"}, "r²SCAN_lattice_constants_A": [2.994, 2.994, 2.994], "in_series": ["symmetric tilt about [1-10], at 109.5° (the tilt angle, which is 0° on (001))", "symmetric tilt about [11-2], at 180.0° (the tilt angle, which is 0° on (1-10))", "twist on (111), at 60.0° (the twist angle)", "the misorientation of the (111) twin, on other planes through [1-10], at 0.0° (the plane's inclination to (111))"]}, "boundary_energy_J_m2": {"r²SCAN": 1.556, "PBEsol": 1.472, "RPBE": 1.298}, "work_of_separation_J_m2": {"r²SCAN": 3.53, "PBEsol": 3.76, "RPBE": 2.93}, "agreement": "The methods agree on the sign of the boundary's energy, and span 17% of r²SCAN's value. The methods agree on the sign of the work of separation, and span 24% of r²SCAN's value.", "r²SCAN_form": {"about": "A bond joins unlike atoms within 3.24 Å, so any between like atoms go uncounted. An atom is disturbed if its nearest shells, of twelve or more atoms, lie, as a root mean square, over a tenth of the shortest bond from their places in either grain. A hole's radius is the distance from its middle to the nearest nucleus. Counts are for one boundary.", "excess_volume_A3_per_A2": 0.63, "repeat_in_coincidence_cells": 1, "repeat's_area_A2": 15.5, "the_boundary's_plane_is": "a mirror", "disturbed_atoms_per_nm2": 32.2, "net_bonds_missing_per_nm2": 12.9, "bonds_cut_in_separation_per_nm2": 25.8, "shortest_distances_A": {"bicrystal": {"Al–Al": 2.98, "Al–Ir": 2.5, "Ir–Ir": 2.58}, "bulk": {"Al–Al": 2.99, "Al–Ir": 2.59, "Ir–Ir": 2.99}}, "roomiest_hole's_radius_A": {"bicrystal": 2.11, "bulk": 1.67}}, "r²SCAN_sites": {"about": "The 4 most disturbed of the boundary's unlike sites, and then the bulk's.", "columns": ["element", "height_over_the_boundary_A", "in_each_repeat", "bonds", "shortest_bond_A", "mean_bond_A", "voronoi_volume_A3", "bader_charge_e"], "rows": [["Al", 0.0, 1, 8, 2.76, 2.81, 17.4, 2.05], ["Ir", 1.29, 2, 7, 2.5, 2.63, 14.3, -2.58], ["Al", 1.96, 2, 7, 2.53, 2.61, 15.2, 2.2], ["Ir", 2.97, 2, 8, 2.52, 2.64, 13.9, -1.99], ["Ir", "bulk", null, 8, 2.59, 2.59, 13.4, -2.33], ["Al", "bulk", null, 8, 2.59, 2.59, 13.4, 2.33]]}, "r²SCAN_other_forms": [{"repeat_in_coincidence_cells": 6, "boundary_energy_J_m2": 1.738, "excess_volume_A3_per_A2": 0.58}, {"repeat_in_coincidence_cells": 4, "boundary_energy_J_m2": 1.75, "excess_volume_A3_per_A2": 0.55}], "r²SCAN_structure": {"about": "The relaxed bicrystal, in Cartesian Å. One boundary lies at z = 14.46, and the other at about 0.", "cell": [[4.234, 0.0, 0.0], [2.117, 3.666, 0.0], [0.0, 0.0, 28.918]], "atoms": ["Al 3.18 0.61 0.00", "Ir 3.18 3.06 1.29", "Al 1.06 1.83 1.96", "Ir 3.18 0.61 2.97", "Al 3.18 3.06 3.79", "Ir 1.06 1.83 4.66", "Al 3.18 0.61 5.49", "Ir 3.18 3.06 6.38", "Al 1.06 1.83 7.23", "Ir 3.18 0.61 8.08", "Al 3.18 3.06 8.97", "Ir 1.06 1.83 9.80", "Al 3.18 0.61 10.67", "Ir 3.18 3.06 11.49", "Al 1.06 1.83 12.50", "Ir 3.18 0.61 13.17", "Al 3.18 3.06 14.46", "Ir 3.18 0.61 15.75", "Al 1.06 1.83 16.42", "Ir 3.18 3.06 17.43", "Al 3.18 0.61 18.24", "Ir 1.06 1.83 19.12", "Al 3.18 3.06 19.95", "Ir 3.18 0.61 20.84", "Al 1.06 1.83 21.69", "Ir 3.18 3.06 22.54", "Al 3.18 0.61 23.43", "Ir 1.06 1.83 24.26", "Al 3.18 3.06 25.13", "Ir 3.18 0.61 25.95", "Al 1.06 1.83 26.96", "Ir 3.18 3.06 27.63"]}, "run_times": ["search for the boundary's low forms, on the learned potential NEP89 (in LAMMPS) and the learned potential PET-MAD, 2 runs: 445 to 500 s each on 16 vCPUs (AMD EPYC).", "r²SCAN relaxation of the bulk, in our DFT code (2 atoms): 16 s on 16 vCPUs (AMD EPYC).", "r²SCAN relaxation of one form of the boundary, with single points of it and of the perfect crystal, in our DFT code, 2 runs (32 atoms): 85 to 88 s each on 8 vCPUs (AMD EPYC).", "r²SCAN relaxation of one form of the boundary, with single points of it and of the perfect crystal, in our DFT code, 2 runs (60 to 116 atoms): 116 to 304 s each on 16 vCPUs (AMD EPYC).", "r²SCAN relaxation of one form of the boundary, with single points of it and of the perfect crystal, in our DFT code (172 atoms): 308 s on 32 vCPUs (AMD EPYC).", "choice of the supercell (128 atoms): 1 s on 16 vCPUs (AMD EPYC).", "r²SCAN relaxation of the boundary's supercell, in our DFT code, 2 runs (128 atoms): 24 to 72 s each on 16 vCPUs (AMD EPYC).", "search for the weakest cut, on the learned potential PET-MAD (32 atoms): 28 s on 16 vCPUs (AMD EPYC).", "r²SCAN relaxation and single point of the cleaved cell, in our DFT code (32 atoms): 153 s on 16 vCPUs (AMD EPYC).", "r²SCAN single points of the bicrystal and the perfect crystal, in our DFT code (16 atoms): 157 s on 16 vCPUs (AMD EPYC).", "PBEsol relaxation of the bulk, in our DFT code (2 atoms): 14 s on 16 vCPUs (AMD EPYC).", "PBEsol single points of the bicrystal and the perfect crystal, in our DFT code (32 atoms): 72 s on 8 vCPUs (AMD EPYC).", "PBEsol single point of the cleaved cell, in our DFT code (32 atoms): 41 s on 16 vCPUs (AMD EPYC).", "RPBE relaxation of the bulk, in our DFT code (2 atoms): 12 s on 16 vCPUs (AMD EPYC).", "RPBE single points of the bicrystal and the perfect crystal, in our DFT code (32 atoms): 75 s on 8 vCPUs (AMD EPYC).", "RPBE single point of the cleaved cell, in our DFT code (32 atoms): 41 s on 16 vCPUs (AMD EPYC).", "r²SCAN single points of the bicrystal and the perfect crystal, in our DFT code, 2 runs (116 to 172 atoms): 944 to 1,234 s each on 32 vCPUs (AMD EPYC)."]}